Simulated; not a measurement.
{"property": "nucleation of a metal on a surface: a small cluster, flat against heaped", "metal": "Sn", "atoms": 6, "substrate": "Ta(110)", "series": ["Sn clusters on Ta(110), by the number of atoms", "Clusters of 6 atoms on Ta(110), by the metal", "Clusters of 6 Sn atoms, by the substrate"], "slab": "The slab was cut from the bulk crystal, and its lowest 48 atoms are held. Its cell has 96 atoms.", "method": "Plane-wave PAW DFT, with a dipole correction, a 3×3 k-mesh and 0.15 eV of Gaussian smearing, from which the energies are extrapolated to none. r²SCAN+rVV10 (cutoff 450 eV) chose the structures. RPBE (420 eV) and PBEsol (420 eV) relaxed those again wherever they give a value, with no wider search. Each of these has its own lattice constant. In the DFT code each final energy had a search for lower electronic states with collinear spins, which doesn't try every magnetic order. There is no spin–orbit, zero-point or thermal term, and no vibrations were calculated. The free atom is in each method's lowest state, which needn't be the real atom's.", "search": "The learned potentials PET-MAD-S v1.6.0 and PET-OMat-S v1.0.0 (with D3) relaxed 200 random, grown and altered starts, and any that split or came within 4.3 Å of its periodic image was dropped. r²SCAN+rVV10 at 450 eV on a 2×2 k-mesh shifted off Γ began to relax 18 of their low structures, and went on with 6, of which 4 had the full settings. A potential also chose some of the relaxations' steps, but every structure here ends on DFT's own forces (at most 0.06 eV/Å, or 0.08 in the other relaxed methods).", "definitions": "A cluster is heaped if an atom sits on top of others, or stands over 1.2 Å above one and clearly further from the slab, so an upright one counts. Any other is called flat, and can be tilted, puckered or even three-dimensional. Either may be a saddle. One under which a bond of the slab has parted counts apart, as reacted. Reactions, alloying and defects weren't searched for. But for their difference, the energies are of the lower of flat and heaped, and a positive binding is a gain.", "known_errors": "This method missed our own marks against measurements. In r²SCAN+rVV10, dimers' binding on metals had a median error of 47% (0.09 eV; always guessing the measured median gives 34%), too strong in 6 of 14, with the right sign in 10 of 11 changes over 0.1 eV. Lone atoms' binding, nearly all on metals, had a median error of 26% (0.53 eV; always guessing the measured median gives 15%), too strong in 21 of 26, with the right sign in 48 of 62 changes over 0.1 eV. Whether the flat cluster of six is the lower gave the observed wetting in 50 of 59 pairs, and wrongly said 'wets' in 9 and 'does not wet' in 0, while guessing that metals alone are wetted gets 50. No nitride, silica or passivated face was among these. A search of twice the effort from another seed, on 25 random pairs of this sort, ended over 0.1 eV lower for 8 of 129 structures and as much higher for 1 (by at most 1.2 eV, or 11% of that one's binding against free atoms). It found 6 forms that the first hadn't, and missed 3. With a denser mesh (and a metal one layer thicker) or a wider sheet, the binding per atom of 12 clusters of four against free atoms moved by at most 0.09 eV (2%). Heaped less flat moved by at most 0.11 eV (10% of its mean size), but for one case whose new search missed the lowest heap, by 2.0 eV.", "doubts": ["Some of these results are doubtful; see the notes after them."], "energies_eV": {"heaped less flat, for the whole cluster (positive if flat is lower)": {"r²SCAN+rVV10": 1.19, "RPBE": 0.95, "PBEsol": 1.09}, "binding per atom, against lone adatoms": {"r²SCAN+rVV10": 0.33, "RPBE": 0.25, "PBEsol": 0.35}, "binding of the last atom, against a lone adatom": {"r²SCAN+rVV10": 0.46, "RPBE": 0.32, "PBEsol": 0.44}, "binding per atom, against free atoms": {"r²SCAN+rVV10": 4.66, "RPBE": 3.84, "PBEsol": 4.7}, "binding against two clusters, of 4 and 2 atoms": {"r²SCAN+rVV10": 0.32, "RPBE": 0.17, "PBEsol": 0.28}, "binding against two clusters, of 3 and 3 atoms": {"r²SCAN+rVV10": 0.54, "RPBE": 0.32, "PBEsol": 0.46}}, "agreement_on_the_sign": {"heaped less flat, for the whole cluster (positive if flat is lower)": "all 3 methods agree", "binding per atom, against lone adatoms": "all 3 methods agree"}, "structures_in_r²SCAN+rVV10": {"surface_cell_ang": [[11.41, -8.07], [7.61, 10.76]], "flat": {"shape": "planar", "raised_atoms": 0, "distances_between_neighbours_ang": [2.96, 2.98, 3.01, 3.06, 3.1, 3.13], "each_atom's_nearest_in_the_slab_ang": ["Ta 2.86, Ta 3.00, Ta 3.22", "Ta 2.89, Ta 2.96, Ta 3.22, Ta 3.32", "Ta 2.84, Ta 3.07, Ta 3.27", "Ta 2.91, Ta 2.92, Ta 3.29", "Ta 2.80, Ta 2.89, Ta 3.14, Ta 3.21", "Ta 2.85, Ta 3.06, Ta 3.25"], "heights_over_the_clean_slab's_highest_atom_but_H_ang": [2.38, 2.41, 2.42, 2.41, 2.27, 2.4], "largest_move_of_a_slab_atom_but_H_ang": 0.19, "bader_charge_e": -1.63, "atoms'_Hirshfeld_moments_muB": [0.0, 0.0, 0.0, 0.0, 0.0, 0.0], "moment_of_the_cell_muB": 0.0, "work_function_eV": 4.96, "binding_within_the_cluster_lifted_off_and_frozen_eV": 11.27, "binding_of_that_frozen_cluster_to_the_slab_eV": 16.7, "distance_to_its_periodic_image_ang": 4.8, "atoms_from_its_middle_ang": ["Sn -0.61 2.43 -0.01", "Sn 0.13 -0.54 0.03", "Sn 3.25 -0.26 0.04", "Sn -3.62 2.23 0.03", "Sn 3.82 -3.17 -0.11", "Sn -2.97 -0.68 0.02"], "nearest_slab_atoms_ang": ["Ta 2.96 -4.55 -2.39", "Ta 4.02 0.99 -2.39", "Ta -3.75 -1.92 -2.42", "Ta 0.24 3.73 -2.40", "Ta -0.90 -1.85 -2.33", "Ta 4.93 -1.71 -2.35", "Ta -2.62 3.61 -2.33", "Ta -4.62 0.82 -2.33", "Ta 1.15 0.99 -2.28", "Ta -1.74 0.87 -2.32", "Ta 1.98 -1.82 -2.28", "Ta 5.88 -4.48 -2.19"]}, "heaped": {"shape": "three-dimensional", "raised_atoms": 1, "distances_between_neighbours_ang": [2.95, 2.96, 3.01, 3.04, 3.07, 3.15, 3.24, 3.25, 3.35], "each_atom's_nearest_in_the_slab_ang": ["Ta 2.87, Ta 2.97, Ta 3.20", "Ta 2.81, Ta 2.94, Ta 3.15", "Ta 2.90, Ta 2.93, Ta 3.17, Ta 3.33", "Ta 2.74, Ta 3.06, Ta 3.13", "Ta 4.26", "Ta 2.77, Ta 2.99"], "heights_over_the_clean_slab's_highest_atom_but_H_ang": [2.41, 2.32, 2.41, 2.33, 4.4, 2.33], "largest_move_of_a_slab_atom_but_H_ang": 0.21, "bader_charge_e": -1.44, "atoms'_Hirshfeld_moments_muB": [0.0, 0.0, 0.0, 0.0, 0.0, 0.0], "moment_of_the_cell_muB": 0.0, "work_function_eV": 4.67, "binding_within_the_cluster_lifted_off_and_frozen_eV": 12.62, "binding_of_that_frozen_cluster_to_the_slab_eV": 14.17, "distance_to_its_periodic_image_ang": 7.1, "atoms_from_its_middle_ang": ["Sn -1.14 1.27 -0.29", "Sn -4.14 0.98 -0.38", "Sn 2.75 -1.64 -0.29", "Sn 2.20 1.38 -0.37", "Sn 0.72 -0.10 1.70", "Sn -0.39 -1.89 -0.37"], "nearest_slab_atoms_ang": ["Ta 2.77 2.62 -2.75", "Ta -1.22 -3.10 -2.72", "Ta -5.02 -0.32 -2.72", "Ta -0.09 2.52 -2.65", "Ta 1.67 -2.98 -2.63", "Ta 3.69 -0.18 -2.64", "Ta -2.97 2.48 -2.62", "Ta -2.13 -0.33 -2.59", "Ta 0.78 -0.21 -2.56", "Ta -5.84 2.40 -2.63", "Ta 4.50 -2.92 -2.60"]}}, "lone_adatom": {"binding_against_the_free_atom_eV": {"r²SCAN+rVV10": 4.33, "RPBE": 3.59, "PBEsol": 4.35}, "in_r²SCAN+rVV10": {"each_atom's_nearest_in_the_slab_ang": ["Ta 2.80, Ta 2.80, Ta 3.15, Ta 3.15"], "heights_over_the_clean_slab's_highest_atom_but_H_ang": [2.19], "largest_move_of_a_slab_atom_but_H_ang": 0.1, "bader_charge_e": -0.36, "atoms'_Hirshfeld_moments_muB": [0.0], "moment_of_the_cell_muB": 0.0, "work_function_eV": 4.95}}, "free_atom's_unpaired_electrons": {"r²SCAN+rVV10": 2.0, "RPBE": 2.0, "PBEsol": 2.0}, "clean_slab_in_r²SCAN+rVV10": {"work_function_eV": 4.99}, "other_runs": "Those of the lone adatom, the clean slab and the other references are in this pair's record of two atoms, and each smaller cluster's in its own.", "notes_on_the_results": {"doubts": ["The program questioned the state or energy of the free atom in PBEsol (fractionally_occupied_shell)."]}, "run_times": ["search for a cluster's structures on the learned potential PET-MAD-S v1.6.0 (102 atoms): 276 s on 8 vCPUs (Intel Xeon).", "search for a cluster's structures on the learned potential PET-OMat-S v1.0.0 (102 atoms): 189 s on 8 vCPUs (Intel Xeon).", "r²SCAN+rVV10 points of a first look at a cluster (first steps chosen on PET-MAD-S v1.6.0, corrected to them), in the DFT code, 11 runs (102 atoms): 335 to 865 s each on 8 vCPUs (AMD EPYC, AMD EPYC 9755, Intel Xeon).", "r²SCAN+rVV10 points of a first look at a cluster (first steps chosen on PET-OMat-S v1.0.0, corrected to them), in the DFT code, 7 runs (102 atoms): 330 to 1,135 s each on 8 vCPUs (AMD EPYC, AMD EPYC 9755, Intel Xeon).", "r²SCAN+rVV10 points that relax a cluster (first steps chosen on PET-MAD-S v1.6.0, corrected to them), in the DFT code (102 atoms): 596 s on 8 vCPUs (AMD EPYC 9755).", "r²SCAN+rVV10 points that relax a cluster, with the search for lower states (first steps chosen on PET-MAD-S v1.6.0, corrected to them), in the DFT code, 3 runs (102 atoms): 2,353 to 3,237 s each on 32 vCPUs (AMD EPYC 9755, Intel Xeon).", "r²SCAN+rVV10 points that relax a cluster, with the search for lower states (first steps chosen on PET-OMat-S v1.0.0, corrected to them), in the DFT code (102 atoms): 3,441 s on 32 vCPUs (AMD EPYC 9755).", "RPBE points that relax a cluster, with the search for lower states (first steps chosen on PET-MAD-S v1.6.0, corrected to them), in the DFT code, 2 runs (102 atoms): 422 to 726 s each on 32 vCPUs (AMD EPYC 9755, Intel Xeon).", "PBEsol points that relax a cluster, with the search for lower states (first steps chosen on PET-MAD-S v1.6.0, corrected to them), in the DFT code, 2 runs (102 atoms): 583 to 1,033 s each on 32 vCPUs (AMD EPYC 9755, Intel Xeon).", "r²SCAN+rVV10 single points of a cluster lifted off its slab, with the search for lower states, in the DFT code, 2 runs (6 atoms): 106 to 347 s each on 8 vCPUs (AMD EPYC)."]}